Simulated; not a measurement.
{"series": "Ordered monolayers: R–OH → RO* + ½ H₂; bare Rh(111); 4.60 molecules per nm²", "what_changes": "the tail", "about": "These values are gathered from the members' own records, and the series may have further members that aren't given here. A pair of members is compared in the methods that have both. The methods disagree on it if two put it in opposite orders, each by more than any stated margin, and it's otherwise too close to tell if one is within that margin. Signs are counted likewise. A percentage is null where the mean size is within the margin. Agreement between methods doesn't show that they're right.", "quantities": [{"quantity": "the energy of the equation, per molecule, in eV", "methods_and_checks": ["Plane-wave PAW DFT in VASP 6.6.1, at 0 K with no vibrations. rev-vdW-DF2 relaxed the structures, and r²SCAN+rVV10, optB88-vdW and BEEF-vdW are single points on those. These calculations missed our marks against measured monolayers, as their changes of work function are off by 69 to 87%, mostly too negative, and their energies are unchecked. A second, harder search of 55 random layers found a packing over 0.1 eV lower for 3 of them, by up to 0.3 eV (16%). It moved their changes of work function, which depend strongly on the packing, by about 0.14 eV (12%) on average, and by up to 1.6 eV."], "members": [{"member": "R = butyl", "rev-vdW-DF2": -0.53, "r²SCAN+rVV10": -0.67, "optB88-vdW": -0.7, "BEEF-vdW": -0.18}, {"member": "R = phenyl", "note": "This layer is overcrowded: in rev-vdW-DF2 that of 4.02 per nm², at -1.21 eV a molecule, is lower even per area. Not every molecule has a bond to the face, going by distances. A ring has leant over, and binds the metal through its own carbons, so its values are unlike an upright layer's, which in BEEF-vdW is often the lower. A run with spin in rev-vdW-DF2, on the relaxations' k-points, kept 0.7 μB a cell, which the values leave out.", "rev-vdW-DF2": -0.75, "r²SCAN+rVV10": -0.87, "optB88-vdW": -0.81, "BEEF-vdW": -0.21}, {"member": "R = octyl", "rev-vdW-DF2": -0.89, "r²SCAN+rVV10": -1.03, "optB88-vdW": -1.2, "BEEF-vdW": -0.44}, {"member": "R = dodecyl", "rev-vdW-DF2": -1.25, "r²SCAN+rVV10": -1.43, "optB88-vdW": -1.69, "BEEF-vdW": -0.64}, {"member": "R = octadecyl", "rev-vdW-DF2": -1.78, "r²SCAN+rVV10": -1.94, "optB88-vdW": -2.44, "BEEF-vdW": -1.12}], "agreement": {"margin": 0.1, "all methods": {"on_each_member's_sign": {"agree": 5, "disagree": 0}, "on_each_pair's_order": {"agree": 9, "disagree": 0, "too_close_to_tell": 1}}, "r²SCAN+rVV10 against rev-vdW-DF2": {"on_each_member's_sign": {"agree": 5, "disagree": 0}, "on_each_pair's_order": {"agree": 10, "disagree": 0}, "mean_difference": -0.148, "mean_absolute_difference_as_percent_of_the_mean_size": 14.2, "mean_absolute_difference_in_changes_between_members_as_percent_of_their_mean_size": 4.7}, "optB88-vdW against rev-vdW-DF2": {"on_each_member's_sign": {"agree": 5, "disagree": 0}, "on_each_pair's_order": {"agree": 10, "disagree": 0}, "mean_difference": -0.328, "mean_absolute_difference_as_percent_of_the_mean_size": 31.5, "mean_absolute_difference_in_changes_between_members_as_percent_of_their_mean_size": 49.0}, "BEEF-vdW against rev-vdW-DF2": {"on_each_member's_sign": {"agree": 5, "disagree": 0}, "on_each_pair's_order": {"agree": 9, "disagree": 0, "too_close_to_tell": 1}, "mean_difference": 0.522, "mean_absolute_difference_as_percent_of_the_mean_size": 50.2, "mean_absolute_difference_in_changes_between_members_as_percent_of_their_mean_size": 26.0}}}, {"quantity": "the change of work function, in eV", "methods_and_checks": ["Plane-wave PAW DFT in VASP 6.6.1, at 0 K with no vibrations. rev-vdW-DF2 relaxed the structures, and r²SCAN+rVV10, optB88-vdW and BEEF-vdW are single points on those. These calculations missed our marks against measured monolayers, as their changes of work function are off by 69 to 87%, mostly too negative, and their energies are unchecked. A second, harder search of 55 random layers found a packing over 0.1 eV lower for 3 of them, by up to 0.3 eV (16%). It moved their changes of work function, which depend strongly on the packing, by about 0.14 eV (12%) on average, and by up to 1.6 eV."], "members": [{"member": "R = butyl", "rev-vdW-DF2": -1.83, "r²SCAN+rVV10": -1.74, "optB88-vdW": -1.79, "BEEF-vdW": -1.64}, {"member": "R = phenyl", "note": "This layer is overcrowded: in rev-vdW-DF2 that of 4.02 per nm², at -1.21 eV a molecule, is lower even per area. Not every molecule has a bond to the face, going by distances. A ring has leant over, and binds the metal through its own carbons, so its values are unlike an upright layer's, which in BEEF-vdW is often the lower. A run with spin in rev-vdW-DF2, on the relaxations' k-points, kept 0.7 μB a cell, which the values leave out.", "rev-vdW-DF2": -0.01, "optB88-vdW": 0.05}, {"member": "R = octyl", "rev-vdW-DF2": -1.56, "r²SCAN+rVV10": -1.48, "optB88-vdW": -1.52, "BEEF-vdW": -1.36}, {"member": "R = dodecyl", "rev-vdW-DF2": -1.84, "r²SCAN+rVV10": -1.76, "optB88-vdW": -1.8, "BEEF-vdW": -1.64}, {"member": "R = octadecyl", "rev-vdW-DF2": -1.47, "r²SCAN+rVV10": -1.38, "optB88-vdW": -1.4, "BEEF-vdW": -1.27}]}]}